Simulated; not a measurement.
{"property": "how strain changes a point defect's energies", "host": "SiGe ordered as zinc blende", "formula": "SiGe", "defect": "B on a site of Ge paired with an interstitial O", "symbol": "B_Ge–O_i", "method": "Plane-wave PAW DFT, in a supercell of 256 sites with one k-point away from Γ, Gaussian smearing of 0.01 eV and no symmetry, at 0 K and without vibrations, dispersion or spin–orbit coupling. Each charge starts from its own lowest site, structure and spin, which a search of many sites, rebonded shapes and random moves had found in r²SCAN and HSE06, without strain and with an older build. HSE06 relaxed the atoms to 0.005 eV/Å without strain, and to 0.01 at each strain of the series. DD-r²SCAN and r²SCAN each moved the atoms again, without strain. Each method has its own lattice and elastic constants, and its cutoff's middle is 510 eV in HSE06, 570 eV in DD-r²SCAN and 570 eV in r²SCAN. DD-r²SCAN is a dielectric-dependent global hybrid on r²SCAN, whose 7.7% of exact exchange is the inverse of r²SCAN's optical permittivity. G₀W₀ gives only the slope of the host's gap, on r²SCAN's orbitals and lattice and among 6×6×6 k-points. Each relaxed cell was searched for lower electronic states. A strained one starts from the unstrained structure and magnetic order, so another form may come lower under strain. Dipoles come from the stress less the perfect supercell's, averaged over the defect's own symmetry. Charged formation energies have Kumagai and Oba's correction, with r²SCAN's static permittivity and its slope in the strain. Their dipoles take the band edge's own slope, in place of the program's estimated offset.", "known_error": "Against measurements, and as a share of their mean size, HSE06 missed the volumes of 12 dopants in Si, Ge, GaAs and diamond by 20% on average, the pressure shifts of 16 levels in Si, Ge, GaAs and InP by 19%, and the traceless dipoles of 6 defects in Si and diamond by 26%, with every clear sign right. Most of those levels' shifts are largely the band's own. No other host was checked, and so no oxide or nitride.", "definitions": "Strain and stress are positive in tension. The conventional cell's a lies along x and its b in the plane of x and y, and tensors are listed as xx, yy, zz, yz, xz and xy. The elastic dipole is minus the formation energy's slope in the strain, with the atoms' chemical potentials fixed. The relaxation volume is that energy's slope in the pressure, where 1 Å³ is 6.24 meV/GPa. It's the crystal's change of volume at a fixed number of sites. An atom's listed neighbours are only its nearest, and may leave out bonds that are over about a tenth longer. A charged defect's values depend on where its electrons go, and have the Fermi level tied to the valence band's top unless they name the conduction band. Where a strain splits either edge, dipoles and slopes take its mean, while the series takes the highest valence state and the lowest conduction one. Under biaxial strain the crystal is a film on the named plane with a free face, and under uniaxial stress a bar along the named direction with free sides, both by linear elasticity. Slopes are for the printed orientation under each equivalent plane or direction. The series takes at each sign the one that lowers the energy most, as if the defect could turn.", "notes": [], "host_crystal": {"space_group": "F-43m", "a_b_c_Å": {"HSE06": [5.551, 5.551, 5.551], "DD-r²SCAN": [5.538, 5.538, 5.538], "r²SCAN": [5.547, 5.547, 5.547]}, "volume_per_atom_Å3": {"HSE06": 21.38, "DD-r²SCAN": 21.24, "r²SCAN": 21.33}, "bulk_modulus_GPa": {"HSE06": 85, "DD-r²SCAN": 87, "r²SCAN": 84}, "elastic_constants_in_HSE06_GPa": {"C11": 150, "C12": 53, "C44": 76}, "band_gap_eV": {"HSE06": 1.1, "DD-r²SCAN": 1.08, "r²SCAN": 0.77}, "gap_under_pressure_meV_per_GPa": {"HSE06": -17.4, "DD-r²SCAN": -16.5, "r²SCAN": -17.6, "G₀W₀": -11.4}, "dipole_to_add_per_unit_charge_for_the_conduction_band_in_HSE06_eV": [-1.5, -1.5, -1.5, 0.0, 0.0, 0.0]}, "states": [{"charge": -1, "net_spin_μB": 0, "structure_in_HSE06": {"point_group_within_0.04_Å": "3m", "in_words": "One B has 1 O at 1.41 Å and 3 Si at 2.09 Å, and lies 0.30 Å from a site of Ge, which in the perfect crystal has 4 neighbours at a mean 2.40 Å. One O lies between the sites, with 1 B at 1.41 Å and 1 Si at 1.58 Å.", "nearest_atoms_Å": ["B -0.41 0.41 -0.41", "O 0.41 -0.41 0.41", "Si 1.32 -1.32 1.32", "Si -1.56 1.56 0.90", "Si -1.56 -0.90 -1.56", "Si 0.90 1.56 -1.56"]}, "Bader_charges_and_volumes_in_HSE06": "B +0.17 e and 10.3 Å³; O -1.72 e and 15.5 Å³; the perfect host's Ge -0.29 e and 23.2 Å³; the perfect host's Si +0.29 e and 19.5 Å³", "elastic_dipole_eV": {"HSE06": [-2.6, -2.6, -2.6, -5.3, 5.3, -5.3], "DD-r²SCAN": [-2.5, -2.5, -2.5, -5.5, 5.5, -5.5], "r²SCAN": [-2.5, -2.5, -2.5, -5.4, 5.4, -5.4]}, "relaxation_volume_Å3": {"HSE06": -4.9, "DD-r²SCAN": -4.6, "r²SCAN": -4.7}, "relaxation_volume_with_the_Fermi_level_at_the_conduction_band_Å3": {"HSE06": -2.1, "DD-r²SCAN": -1.9, "r²SCAN": -1.9}, "slopes_of_the_formation_energy": {"meV_per_%_of_biaxial_strain": {"(0 0 1), (0 1 0), (1 0 0)": {"HSE06": 33, "DD-r²SCAN": 32, "r²SCAN": 32}}, "meV_per_%_of_strain_under_uniaxial_stress": {"[1 1 0], [1 0 -1], [0 1 1]": {"HSE06": 71, "DD-r²SCAN": 72, "r²SCAN": 71}, "[1 -1 0], [0 1 -1], [1 0 1]": {"HSE06": -39, "DD-r²SCAN": -41, "r²SCAN": -40}}}}], "agreement_of_the_methods": "Each of the defect's volumes and slopes has 3 methods. Of the 5 that aren't close to zero, they agree on every sign, and their range is a median 5% of the largest size.", "series_in_HSE06": {"hydrostatic_pressure": {"volume_change_%": [-1.5, 0.0, 1.5], "pressure_GPa": [1.32, 0.0, -1.23], "band_gap_eV": [1.074, 1.096, 1.118], "charge_-1": {"change_in_formation_energy_meV": [-40, 0, 37], "mean_distance_from_B_to_its_1_nearest_O_Å": [1.404, 1.405, 1.406], "mean_distance_from_O_to_its_1_nearest_B_Å": [1.404, 1.405, 1.406]}}, "biaxial_strain_on_(0 0 1)_unless_another_is_named": {"strain_%": [-2.0, -1.0, 0.0, 1.0, 2.0], "stress_GPa": [-3.53, -1.71, 0.0, 1.6, 3.09], "volume_change_per_unit_strain": 1.29, "band_gap_eV": [0.855, 0.978, 1.096, 0.923, 0.756], "rise_of_the_valence_top_beyond_its_mean_slope_meV": [99, 47, 0, 88, 174], "what_spin–orbit_coupling_would_add_to_that_rise_meV": [1, 0, 0, -29, -41], "charge_-1": {"change_in_formation_energy_meV": [-174, -82, 0, -56, -111], "mean_distance_from_B_to_its_1_nearest_O_Å": [1.407, 1.406, 1.405, 1.406, 1.406], "mean_distance_from_O_to_its_1_nearest_B_Å": [1.407, 1.406, 1.405, 1.406, 1.406]}}, "uniaxial_stress_along_[1 1 0]_unless_another_is_named": {"strain_%": [-1.0, 0.0, 1.0], "stress_GPa": [-1.62, 0.0, 1.55], "volume_change_per_unit_strain": 0.62, "band_gap_eV": [0.99, 1.096, 1.006], "rise_of_the_valence_top_beyond_its_mean_slope_meV": [71, 0, 42], "what_spin–orbit_coupling_would_add_to_that_rise_meV": [-25, 0, -8], "charge_-1": {"direction": ["[1 1 0]", null, "[1 -1 0]"], "change_in_formation_energy_meV": [-144, 0, -80], "mean_distance_from_B_to_its_1_nearest_O_Å": [1.407, 1.405, 1.407], "mean_distance_from_O_to_its_1_nearest_B_Å": [1.407, 1.405, 1.407]}}}, "run_times": ["HSE06 relaxation and search for lower states of the perfect supercell, in the DFT code (256 atoms): 78 s on one H200.", "HSE06 relaxation and search for lower states, in the DFT code (257 atoms): 100 s on one H200.", "HSE06 relaxations and searches for lower states under strain of the perfect supercell, in the DFT code, 2 runs (256 atoms): 139 to 271 s each on one H200.", "HSE06 relaxations and searches for lower states under strain of the perfect supercell, in the DFT code, 2 runs (256 atoms): 153 to 154 s each on one H100.", "HSE06 relaxations and searches for lower states under strain, in the DFT code (257 atoms): 728 s on one H100.", "DD-r²SCAN relaxation and search for lower states of the perfect supercell, in the DFT code (256 atoms): 102 s on one H200.", "DD-r²SCAN relaxation and search for lower states, in the DFT code (257 atoms): 115 s on one H200.", "r²SCAN relaxation and search for lower states of the perfect supercell, in the DFT code (256 atoms): 176 s on 32 vCPUs (AMD EPYC).", "r²SCAN relaxation and search for lower states, in the DFT code (257 atoms): 497 s on 32 vCPUs (AMD EPYC)."]}